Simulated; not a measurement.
{"formula": "Ir2(SO4)3", "space_group": "R-3", "property": "Bader charges", "method": {"name": "r²SCAN, with Bader's analysis of the density", "program": "our DFT code", "known_error": "In our tests on over 100 crystals, our DFT code's and VASP's mean charges of an element differed by 0.01 e in the median, and by about 0.3 e at most, in perchlorates, where our DFT code's match a calculation with all the electrons."}, "notes": ["Sites are numbered by element in the order of the structure's list, and are given only where an element's atoms differ by 0.05 e or more.", "A Bader charge is not an oxidation state: in a salt it's usually smaller, and in an alloy it also counts how the atoms share the space.", "Our own script averages the atoms' charges, and gives any maximum of the density on a bond between two like atoms of a non-metal or metalloid to those atoms.", "The values leave out spin–orbit coupling.", "The remaining notes are on the crystal's structure and ground state.", "In our tests on compounds of Rh, Ir, Pd, Pt or Au with oxygen or a halogen, the gap in r²SCAN was typically 30 to 50% narrower than HSE06's, which may itself be too wide.", "With spin–orbit coupling a gap in r²SCAN is usually too narrow, so it needn't be nearer the real one than the gap without."], "structure": {"cell": {"a": 8.169, "c": 22.211}, "sites": [["Ir", "6c", 0, 0, 0.1433], ["Ir", "6c", 0, 0, 0.3466], ["S", "18f", 0.0029, 0.2944, 0.7493], ["O", "18f", 0.0011, 0.2145, 0.8086], ["O", "18f", 0.0539, 0.2174, 0.0869], ["O", "18f", 0.097, 0.5281, 0.0671], ["O", "18f", 0.0939, 0.525, 0.3693]], "relaxed_in": "r²SCAN", "starting_structure": "a guess, made by putting other elements into another crystal's structure, and relaxing or resizing it with learned potentials"}, "values": {"mean_charges_e": {"Ir": 1.68, "S": 4.08, "O": -1.3}, "charges_of_unlike_sites_e": {"O1": -1.33, "O2": -1.27, "O3": -1.31, "O4": -1.29}, "mean_basin_volumes_Å3": {"Ir": 13.6, "S": 3.5, "O": 14.0}}, "ground_state": {"method": "r²SCAN", "program": "our DFT code", "energy_above_hull_meV_per_atom": 0, "magnetic_order": "none"}, "notes_on_the_results": {"notes": ["The basins leave out 4% of the cell, where the density is under 0.001 electrons per bohr³."]}, "run_times": {"this_property": ["Our DFT code, r²SCAN single point with Bader charges (34 atoms, 98 k-points): 24 s on 16 vCPUs (AMD EPYC)."]}}